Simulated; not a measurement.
{"series": "Diffusion of B along interfaces of Ru (hcp)", "what_changes": "the liner or cap", "about": "These values are gathered from the members' own records, and the series may have further members that aren't given here. A pair of members is compared in the methods that have both. The methods disagree on it if two put it in opposite orders, each by more than any stated margin, and it's otherwise too close to tell if one is within that margin. Signs are counted likewise. A percentage is null where the mean size is within the margin. Agreement between methods doesn't show that they're right.", "quantities": [{"quantity": "activation energy in the easiest direction, in eV", "methods_and_checks": ["r²SCAN forms and saddles in the DFT code, from a learned potential's search, with the other methods as single points on those structures, scaled to their own lattices. They're at 0 K, with one defect in a small periodic cell. Each activation energy counts from the lowest state in its own cell, so an interface that binds the mover can have a higher one than the crystal and still carry more. H, B, C, N and O were made to travel only as interstitials. Guests weren't tried inside the liner or cap. This sort missed its lab check, of activation energies along wires' interfaces. Differences between liners or caps were off by 0.39 eV, or 128% of their measured size. Real liners and caps are often amorphous, and ours are crystals."], "members": [{"member": "coincidence interface of Ru(0001) with N-terminated TiN(111)", "r²SCAN": 1.41, "PBEsol": 1.96, "RPBE": 1.39}, {"member": "coincidence interface of Ru(0001) with O-terminated α-quartz SiO2(0001)", "note": "For B as an interstitial, at the interface: in this narrow cell it can travel through its periodic image, by a closed row of displaced atoms or by leaving a part of itself behind, which is no lone defect's route. Such forms, and the hops whose proposed paths do so, were set aside. For B as an interstitial, at the interface: the host can rebuild around it into a structure that is 0.34 eV lower in r²SCAN, at the relaxations' settings. That was set aside, so its forms here are only metastable, and a route through rebuilt ones might have a lower top. For B as an interstitial, at the interface: its route along [2-1-10] passes a form with an atom on another element's site, and such routes weren't sought systematically. For B as an interstitial, at the interface: its lowest form also has O of the clean cell over 0.7 Å from any site, as when the guest pushes an atom aside or takes its place, or the other material flexes."}, {"member": "coincidence interface of Ru(0001) with Si-terminated 3C-SiC(111)", "r²SCAN": 2.15, "PBEsol": 2.31, "RPBE": 1.98}, {"member": "coincidence interface of Ru(0001) with Ta-terminated WC-type TaN(0001)", "r²SCAN": 2.75, "PBEsol": 2.76, "RPBE": 2.55}, {"member": "coincidence interface of Ru(0001) with Ti-terminated TiN(111)", "r²SCAN": 2.05, "PBEsol": 2.07, "RPBE": 1.89}, {"member": "coincidence interface of Ru(0001) with β-Si3N4(0001)", "r²SCAN": 1.91, "PBEsol": 1.95, "RPBE": 1.82}]}, {"quantity": "segregation energy of the lowest state, in eV (negative where it's bound)", "methods_and_checks": ["r²SCAN forms and saddles in the DFT code, from a learned potential's search, with the other methods as single points on those structures, scaled to their own lattices. They're at 0 K, with one defect in a small periodic cell. Each activation energy counts from the lowest state in its own cell, so an interface that binds the mover can have a higher one than the crystal and still carry more. H, B, C, N and O were made to travel only as interstitials. Guests weren't tried inside the liner or cap. This sort missed its lab check, of activation energies along wires' interfaces. Differences between liners or caps were off by 0.39 eV, or 128% of their measured size. Real liners and caps are often amorphous, and ours are crystals."], "members": [{"member": "coincidence interface of Ru(0001) with N-terminated TiN(111)", "r²SCAN": -0.7, "PBEsol": -1.16, "RPBE": -0.72}, {"member": "coincidence interface of Ru(0001) with O-terminated α-quartz SiO2(0001)", "note": "For B as an interstitial, at the interface: in this narrow cell it can travel through its periodic image, by a closed row of displaced atoms or by leaving a part of itself behind, which is no lone defect's route. Such forms, and the hops whose proposed paths do so, were set aside. For B as an interstitial, at the interface: the host can rebuild around it into a structure that is 0.34 eV lower in r²SCAN, at the relaxations' settings. That was set aside, so its forms here are only metastable, and a route through rebuilt ones might have a lower top. For B as an interstitial, at the interface: its route along [2-1-10] passes a form with an atom on another element's site, and such routes weren't sought systematically. For B as an interstitial, at the interface: its lowest form also has O of the clean cell over 0.7 Å from any site, as when the guest pushes an atom aside or takes its place, or the other material flexes.", "r²SCAN": -3.29, "PBEsol": -3.04, "RPBE": -2.85}, {"member": "coincidence interface of Ru(0001) with Si-terminated 3C-SiC(111)", "r²SCAN": -1.45, "PBEsol": -1.56, "RPBE": -1.3}, {"member": "coincidence interface of Ru(0001) with Ta-terminated WC-type TaN(0001)", "r²SCAN": -1.74, "PBEsol": -1.73, "RPBE": -1.59}, {"member": "coincidence interface of Ru(0001) with Ti-terminated TiN(111)", "r²SCAN": -1.11, "PBEsol": -1.14, "RPBE": -1.01}, {"member": "coincidence interface of Ru(0001) with β-Si3N4(0001)", "r²SCAN": -1.85, "PBEsol": -1.78, "RPBE": -1.68}], "agreement": {"margin": 0.05, "all methods": {"on_each_member's_sign": {"agree": 6, "disagree": 0}, "on_each_pair's_order": {"agree": 13, "disagree": 0, "too_close_to_tell": 2}}, "PBEsol against r²SCAN": {"on_each_member's_sign": {"agree": 6, "disagree": 0}, "on_each_pair's_order": {"agree": 13, "disagree": 0, "too_close_to_tell": 2}, "mean_difference": -0.045, "mean_absolute_difference_as_percent_of_the_mean_size": 9.2, "mean_absolute_difference_in_changes_between_members_as_percent_of_their_mean_size": 26.7}, "RPBE against r²SCAN": {"on_each_member's_sign": {"agree": 6, "disagree": 0}, "on_each_pair's_order": {"agree": 15, "disagree": 0}, "mean_difference": 0.165, "mean_absolute_difference_as_percent_of_the_mean_size": 10.2, "mean_absolute_difference_in_changes_between_members_as_percent_of_their_mean_size": 16.2}}}, {"quantity": "activation energy in the easiest direction less the perfect crystal's, in eV", "methods_and_checks": ["r²SCAN forms and saddles in the DFT code, from a learned potential's search, with the other methods as single points on those structures, scaled to their own lattices. They're at 0 K, with one defect in a small periodic cell. Each activation energy counts from the lowest state in its own cell, so an interface that binds the mover can have a higher one than the crystal and still carry more. H, B, C, N and O were made to travel only as interstitials. Guests weren't tried inside the liner or cap. This sort missed its lab check, of activation energies along wires' interfaces. Differences between liners or caps were off by 0.39 eV, or 128% of their measured size. Real liners and caps are often amorphous, and ours are crystals."], "members": [{"member": "coincidence interface of Ru(0001) with N-terminated TiN(111)", "r²SCAN": -0.34, "PBEsol": 0.15, "RPBE": -0.28}, {"member": "coincidence interface of Ru(0001) with O-terminated α-quartz SiO2(0001)", "note": "For B as an interstitial, at the interface: in this narrow cell it can travel through its periodic image, by a closed row of displaced atoms or by leaving a part of itself behind, which is no lone defect's route. Such forms, and the hops whose proposed paths do so, were set aside. For B as an interstitial, at the interface: the host can rebuild around it into a structure that is 0.34 eV lower in r²SCAN, at the relaxations' settings. That was set aside, so its forms here are only metastable, and a route through rebuilt ones might have a lower top. For B as an interstitial, at the interface: its route along [2-1-10] passes a form with an atom on another element's site, and such routes weren't sought systematically. For B as an interstitial, at the interface: its lowest form also has O of the clean cell over 0.7 Å from any site, as when the guest pushes an atom aside or takes its place, or the other material flexes.", "PBEsol": 0.0}, {"member": "coincidence interface of Ru(0001) with Si-terminated 3C-SiC(111)", "r²SCAN": 0.4, "PBEsol": 0.5, "RPBE": 0.32}, {"member": "coincidence interface of Ru(0001) with Ta-terminated WC-type TaN(0001)", "r²SCAN": 1.0, "PBEsol": 0.95, "RPBE": 0.88}, {"member": "coincidence interface of Ru(0001) with Ti-terminated TiN(111)", "r²SCAN": 0.3, "PBEsol": 0.27}, {"member": "coincidence interface of Ru(0001) with β-Si3N4(0001)", "r²SCAN": 0.16, "PBEsol": 0.14, "RPBE": 0.15}]}, {"quantity": "activation energy of that mover's dilute flux in the easiest direction less the perfect crystal's, in eV (with the segregation energy counted)", "methods_and_checks": ["r²SCAN forms and saddles in the DFT code, from a learned potential's search, with the other methods as single points on those structures, scaled to their own lattices. They're at 0 K, with one defect in a small periodic cell. Each activation energy counts from the lowest state in its own cell, so an interface that binds the mover can have a higher one than the crystal and still carry more. H, B, C, N and O were made to travel only as interstitials. Guests weren't tried inside the liner or cap. This sort missed its lab check, of activation energies along wires' interfaces. Differences between liners or caps were off by 0.39 eV, or 128% of their measured size. Real liners and caps are often amorphous, and ours are crystals."], "members": [{"member": "coincidence interface of Ru(0001) with N-terminated TiN(111)", "r²SCAN": -1.05, "PBEsol": -1.01, "RPBE": -1.0}, {"member": "coincidence interface of Ru(0001) with O-terminated α-quartz SiO2(0001)", "note": "For B as an interstitial, at the interface: in this narrow cell it can travel through its periodic image, by a closed row of displaced atoms or by leaving a part of itself behind, which is no lone defect's route. Such forms, and the hops whose proposed paths do so, were set aside. For B as an interstitial, at the interface: the host can rebuild around it into a structure that is 0.34 eV lower in r²SCAN, at the relaxations' settings. That was set aside, so its forms here are only metastable, and a route through rebuilt ones might have a lower top. For B as an interstitial, at the interface: its route along [2-1-10] passes a form with an atom on another element's site, and such routes weren't sought systematically. For B as an interstitial, at the interface: its lowest form also has O of the clean cell over 0.7 Å from any site, as when the guest pushes an atom aside or takes its place, or the other material flexes.", "r²SCAN": -3.07, "PBEsol": -3.05, "RPBE": -2.72}, {"member": "coincidence interface of Ru(0001) with Si-terminated 3C-SiC(111)", "r²SCAN": -1.05, "PBEsol": -1.06, "RPBE": -0.98}, {"member": "coincidence interface of Ru(0001) with Ta-terminated WC-type TaN(0001)", "r²SCAN": -0.74, "PBEsol": -0.78, "RPBE": -0.71}, {"member": "coincidence interface of Ru(0001) with Ti-terminated TiN(111)", "r²SCAN": -0.81, "PBEsol": -0.88, "RPBE": -0.79}, {"member": "coincidence interface of Ru(0001) with β-Si3N4(0001)", "r²SCAN": -1.69, "PBEsol": -1.64, "RPBE": -1.53}], "agreement": {"margin": 0.05, "all methods": {"on_each_member's_sign": {"agree": 6, "disagree": 0}, "on_each_pair's_order": {"agree": 14, "disagree": 0, "too_close_to_tell": 1}}, "PBEsol against r²SCAN": {"on_each_member's_sign": {"agree": 6, "disagree": 0}, "on_each_pair's_order": {"agree": 14, "disagree": 0, "too_close_to_tell": 1}, "mean_difference": -0.00167, "mean_absolute_difference_as_percent_of_the_mean_size": 2.7, "mean_absolute_difference_in_changes_between_members_as_percent_of_their_mean_size": 6.1}, "RPBE against r²SCAN": {"on_each_member's_sign": {"agree": 6, "disagree": 0}, "on_each_pair's_order": {"agree": 14, "disagree": 0, "too_close_to_tell": 1}, "mean_difference": 0.113, "mean_absolute_difference_as_percent_of_the_mean_size": 8.1, "mean_absolute_difference_in_changes_between_members_as_percent_of_their_mean_size": 14.4}}}]}